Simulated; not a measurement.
{"series": "Adsorption of the compounds MMe3 on AlN(0001), with three F for every four top Al atoms", "what_changes": "the central atom M", "about": "These values are gathered from the members' own records, and the series may have further members that aren't given here. A pair of members is compared in the methods that have both. The methods disagree on it if two put it in opposite orders, each by more than any stated margin, and it's otherwise too close to tell if one is within that margin. Signs are counted likewise. A percentage is null where the mean size is within the margin. Agreement between methods doesn't show that they're right.", "quantities": [{"quantity": "adsorption energy, in eV", "methods_and_checks": ["Plane-wave PAW DFT, with one adsorbate in a periodic slab's cell. A learned potential proposed the poses, r²SCAN+rVV10 relaxed the best, and the other functionals took its lowest structure, which they relaxed again on metals and left as it was elsewhere, so another form may be lower in them. Each value is for the lowest structure found in which the adsorbate stays whole, counted from the clean slab and the free adsorbate, and is negative for binding. A member that reacted in every start, or in effect in its lowest structure, is missing. Reactions weren't searched for and no barrier was calculated, so a member with no remark on a lower product may be only metastable too. Members can also differ in their cell, as each one's coverage shows, and unlike surfaces in their slab's thickness and in how fully they're ended."], "members": [{"member": "AlMe3", "note": "1.0 per nm²; Al bonded to the surface's F at 1.79 Å, with 6 Al–F bonds of the slab opened; counted from the monomer, though its vapour can be largely dimers; its class is unchecked against measurements", "r²SCAN+rVV10": -3.49, "rev-vdW-DF2": -2.86, "RPBE-D3": -2.95, "HSE06-D3": -3.61, "ωB97M-V": -3.21}, {"member": "GaMe3", "note": "1.0 per nm²; C bonded to the surface's Al at 2.12 Å, with 6 Al–F bonds of the slab opened; the search also met a lower product of a reaction, at -2.99 eV in r²SCAN+rVV10; its class is unchecked against measurements", "r²SCAN+rVV10": -2.48, "rev-vdW-DF2": -1.87, "RPBE-D3": -1.93, "HSE06-D3": -2.58, "ωB97M-V": -2.17}, {"member": "InMe3", "note": "1.0 per nm²; C bonded to the surface's Al at 2.08 Å, with 6 Al–F bonds of the slab opened; the search also met a lower product of a reaction, at -3.45 eV in r²SCAN+rVV10; its class is unchecked against measurements", "r²SCAN+rVV10": -2.78, "rev-vdW-DF2": -2.09, "RPBE-D3": -2.11, "HSE06-D3": -2.84, "ωB97M-V": -2.45}], "agreement": {"margin": 0.05, "all methods": {"on_each_member's_sign": {"agree": 3, "disagree": 0}, "on_each_pair's_order": {"agree": 3, "disagree": 0}}, "rev-vdW-DF2 against r²SCAN+rVV10": {"on_each_member's_sign": {"agree": 3, "disagree": 0}, "on_each_pair's_order": {"agree": 3, "disagree": 0}, "mean_difference": 0.643, "mean_absolute_difference_as_percent_of_the_mean_size": 22.1, "mean_absolute_difference_in_changes_between_members_as_percent_of_their_mean_size": 7.9}, "RPBE-D3 against r²SCAN+rVV10": {"on_each_member's_sign": {"agree": 3, "disagree": 0}, "on_each_pair's_order": {"agree": 3, "disagree": 0}, "mean_difference": 0.587, "mean_absolute_difference_as_percent_of_the_mean_size": 20.1, "mean_absolute_difference_in_changes_between_members_as_percent_of_their_mean_size": 12.9}, "HSE06-D3 against r²SCAN+rVV10": {"on_each_member's_sign": {"agree": 3, "disagree": 0}, "on_each_pair's_order": {"agree": 3, "disagree": 0}, "mean_difference": -0.0933, "mean_absolute_difference_as_percent_of_the_mean_size": 3.2, "mean_absolute_difference_in_changes_between_members_as_percent_of_their_mean_size": 5.9}, "ωB97M-V against r²SCAN+rVV10": {"on_each_member's_sign": {"agree": 3, "disagree": 0}, "on_each_pair's_order": {"agree": 3, "disagree": 0}, "mean_difference": 0.307, "mean_absolute_difference_as_percent_of_the_mean_size": 10.5, "mean_absolute_difference_in_changes_between_members_as_percent_of_their_mean_size": 5.0}}}]}